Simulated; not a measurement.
{"formula": "K4Tl2S5", "space_group": "P-1", "property": "Bader charges", "method": {"name": "r²SCAN+rVV10, with Bader's analysis of the density", "program": "our DFT code", "known_error": "In our tests on over 100 crystals, our DFT code's and VASP's mean charges of an element differed by 0.01 e in the median, and by about 0.3 e at most, in perchlorates, where our DFT code's match a calculation with all the electrons."}, "notes": ["Sites are numbered by element in the order of the structure's list, and are given only where an element's atoms differ by 0.05 e or more.", "A Bader charge is not an oxidation state: in a salt it's usually smaller, and in an alloy it also counts how the atoms share the space.", "Our own script averages the atoms' charges, and gives any maximum of the density on a bond between two like atoms of a non-metal or metalloid to those atoms.", "The values leave out spin–orbit coupling.", "The remaining notes are on the crystal's structure and ground state.", "The gap in r²SCAN+rVV10 is typically 20 to 30% too narrow, by our tests."], "structure": {"cell": {"a": 7.429, "b": 8.968, "c": 10.735, "alpha": 73.03, "beta": 70.6, "gamma": 87.98}, "sites": [["K", "2i", 0.0052, 0.2925, 0.4077], ["K", "2i", 0.0397, 0.6836, 0.0478], ["K", "2i", 0.2763, 0.9762, 0.1717], ["K", "2i", 0.3892, 0.3114, 0.5856], ["Tl", "2i", 0.3797, 0.8978, 0.6822], ["Tl", "2i", 0.471, 0.5341, 0.1566], ["S", "2i", 0.2223, 0.6217, 0.3289], ["S", "2i", 0.2509, 0.0235, 0.865], ["S", "2i", 0.2679, 0.0326, 0.4692], ["S", "2i", 0.2894, 0.6069, 0.7305], ["S", "2i", 0.2991, 0.3394, 0.0849]], "relaxed_in": "r²SCAN+rVV10", "starting_structure": "a guess, made by putting other elements into another crystal's structure, and relaxing or resizing it with learned potentials"}, "values": {"mean_charges_e": {"K": 0.82, "Tl": 0.87, "S": -1.01}, "charges_of_unlike_sites_e": {"S1": -1.07, "S2": -1.05, "S3": -0.98, "S4": -0.99, "S5": -0.95}, "mean_basin_volumes_Å3": {"K": 22.4, "Tl": 24.0, "S": 36.9}}, "ground_state": {"method": "r²SCAN+rVV10", "program": "our DFT code", "energy_above_hull_meV_per_atom": 4, "magnetic_order": "none"}, "run_times": {"this_property": ["Our DFT code, r²SCAN+rVV10 single point with Bader charges (22 atoms, 75 k-points): 32 s on 16 vCPUs (Intel Xeon)."]}}